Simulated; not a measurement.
{"material": "Fm-3m CoSi₂(111) on Cmcm InVO₄(010)", "family": "metals on semiconductors and insulators", "design": {"substrate": "InVO4", "film": "CoSi2", "fit": 1}, "method": "One abrupt interface between two stoichiometric slabs in vacuum, at 0 K, with the film strained to the substrate. Indices are on the axes of each space group's standard setting. Each crystal was relaxed beforehand in r²SCAN+rVV10 in VASP. The learned potential PET-MAD ranked its faces and endings, and with D3 chose the arrangement, and but for magnetic metals and some other magnets set the film's thinning and inner displacements and each slab's far face, which DFT holds as they are. r²SCAN+rVV10 in our DFT code (PAW, 480 eV, dipole correction) relaxed up to 6 Å on each side of the interface, and the same atoms of each slab alone, for up to three pairs of endings. The values are those of the pair with the highest work of separation less the cost of its two cuts, which is the potential's less what the bare slabs gain in DFT. Band edges are those of the unstrained bulk crystals in HSE06, plus any spin–orbit shift from r²SCAN in VASP, lined up by the atoms' potentials in each slab's middle, and followed to the interface along any field there.", "check_against_measurements": {"summary": "The barriers were compared with published measurements on 249 pairs, whatever face was measured and with a pair's two barriers related by its measured gap, and were 0.45 eV off for electrons and 0.53 for holes (root mean square), with the largest misses on wide gaps. Their differences between two substrates under one metal beat predicting none, though for electrons only narrowly without the gaps of over 5 eV, but those between two metals on one substrate didn't: they were 0.44 eV off against 0.38, though 70% of those measured at 0.2 eV or more had the right sign. The works were compared with those of 62 pairs, mostly from liquid drops on ceramics or glass and then raised by 28% (the median by which the solid metals' calculated surface energies exceed their liquids' measured surface tensions), and were 0.76 J/m² too high on average, most of all on nitrides, SiC and diamond, and their differences were worse than predicting none (1.04 against 0.54 J/m²). The dipole is unchecked. Where two metals' barriers were calculated to differ by 0.65 eV or more, the measured difference was typically a third of that, so a ranking of metals is the calculation's, and may not hold in real contacts. The 25 electron barriers that were calculated at 0.6 eV or less, with 1.5 eV or more for holes, were 0.5 eV too low on average. About a fifth of the library was added after this comparison: most of its magnets, ordered alloys and semimetals, every crystal of over 24 atoms, and those with Pr, Nd or a noble gas. Eleven electron barriers with those metals, seven of them Cr's, were then 0.77 eV off, or 0.43 without Cr on BN, which was 2.2 eV too low. Three more were stopped unfinished.", "properties": {"electron barrier": {"bar": "missed, with an error in a change of substrate of 0.63 eV, against a bar of 0.40 and 1.31 for predicting no change", "least_change_taken_as_resolved": "0.65 eV"}, "hole barrier": {"bar": "missed, with an error in a change of substrate of 0.80 eV, against a bar of 0.40 and 1.71 for predicting no change", "least_change_taken_as_resolved": "0.8 eV"}}, "failed": {"a barrier's change between two metals on one substrate": "an error of 0.44 eV, against a bar of 0.40 and 0.38 for predicting no change", "work of separation": "an error in a change of 1.04 J/m², against a bar of 0.45 and 0.54 for predicting no change"}}, "known_limit": "Against measurements of liquid metals on crystals with a gap, this method's works of separation did worse than predicting no change. They are those of ideal, clean faces, and can be many times the measured ones, above all on diamond, SiC and nitrides.", "warnings": ["Nothing tests how far the two crystals would react in time, or whether this interface could be grown. Other faces, endings or oxygen contents can give very different values."], "caution": "Some of these results are doubtful; see the notes after them.", "substrate": {"formula": "InVO4", "space_group": "Cmcm", "lattice_lengths_A": [5.751, 8.446, 6.621], "face": "(010)", "cells_in_the_ending": 1, "outer_planes_before_relaxing": "O₂, V at 0.9 Å, In₂O₂ at 2.0 Å, O₂ at 2.3 Å", "on_the_relaxed_bare_face": "each element's outermost atom lies at a depth of 0.0 Å for O, 1.1 Å for V and 2.2 Å for In", "hse06_gap_eV": 4.65, "r2scan_rvv10_gap_without_spin_orbit_coupling_eV": 3.53, "spin_orbit_coupling_included": true, "bare_ionisation_energy_eV": 10.2, "bare_electron_affinity_eV": 5.55}, "film": {"formula": "CoSi2", "space_group": "Fm-3m", "lattice_lengths_A": [5.308, 5.308, 5.308], "face": "(111)", "cells_in_the_ending": 1, "outer_planes_before_relaxing": "Si, Co at 0.8 Å, Si at 1.5 Å", "on_the_relaxed_bare_face": "each element's outermost atom lies at a depth of 0.0 Å for Si and 0.6 Å for Co", "note": "The lattice lengths are the unstrained crystal's, and the bare levels the strained film's.", "bare_work_function_eV": 5.17}, "fit": "6 cells of CoSi₂(111) on 2 of InVO₄(010), with [1-21] along [001], in 76.2 Å² and 192 atoms; the film is strained by +2.1% and +1.8% in the plane and −1.1% along its normal", "values": {"electron_barrier_eV": 1.9, "hole_barrier_eV": 2.75, "work_of_separation_J_per_m2": 1.78, "shortest_distance_across_A": 1.7, "interface_dipole_eV": -2.29}, "standard_errors": {}, "definitions": {"electron_barrier_eV": "The substrate's conduction edge less the Fermi level.", "hole_barrier_eV": "The Fermi level less the substrate's valence edge.", "work_of_separation_J_per_m2": "The energy to part the interface into two relaxed slabs, with the film still strained.", "shortest_distance_across_A": "The shortest distance between an atom of the substrate and one of the film.", "interface_dipole_eV": "How far joining raises the film's levels against the substrate's, from where a common vacuum level puts them."}, "search": ["the learned potential PET-MAD, with D3's dispersion, relaxed 32 placings, and has a work of separation of 1.61 J/m² for this one", "InVO₄ ends, before relaxing and in one cell of its face, in O₂, V at 0.9 Å, In₂O₂ at 2.0 Å, O₂ at 2.3 Å", "CoSi₂ ends, before relaxing and in one cell of its face, in Si, Co at 0.8 Å, Si at 1.5 Å"], "other_endings": [], "bonding": "shortest distance across 1.70 Å (Si–O, the film's atom first); contacts within 1.17 times their covalent radii and 0.7 Å of both atoms' shortest: Si–O 5.3 per nm² at 1.70 Å, Co–O 5.3 per nm² at 2.05–2.15 Å, Si–In 2.6 per nm² at 2.68–2.70 Å, Co–In 1.3 per nm² at 3.02 Å", "structure": {"cell_A": [[0.0, 6.621, 0.0], [-11.502, 0.0, 0.0], [0.0, 0.0, 46.08]], "symbols": "O O V O O In In O O V O O O O V O O In In O O V O O O O V O O In In O O V O O O O V O O In In O O V O O O O V O O In In O O V O O O O V O O In In O O V O O O O V O O In In O O V O O O O V O O In In O O V O O O O V O O In In O O V O O O O V O O In In O O V O O Si Co Si Si Co Si Si Co Si Si Co Si Si Co Si Si Co Si Si Co Si Si Co Si Si Co Si Si Co Si Si Co Si Si Co Si Si Co Si Si Co Si Si Co Si Si Co Si Si Co Si Si Co Si Si Co Si Si Co Si Si Co Si Si Co Si Si Co Si Si Co Si", "substrate_atoms": 120, "positions_from_the_learned_potential_A": [[-2.87, 3.61, 7.08], [-2.87, 6.29, 7.06], [-2.88, 4.96, 7.97], [-1.33, 4.97, 9.01], [-4.44, 4.97, 8.98], [-5.76, 3.35, 9.3], [-5.76, 6.58, 9.3], [-4.41, 1.65, 9.35], [-1.35, 1.66, 9.35], [-2.88, 1.66, 10.3], [-2.88, 2.99, 11.29], [-2.88, 0.32, 11.29], [-5.75, 3.58, 11.4], [-5.75, 6.35, 11.4], [-5.75, 4.97, 12.31], [-4.28, 4.97, 13.26], [-1.48, 4.97, 13.26], [-2.88, 3.31, 13.44], [-2.88, 0.0, 13.44], [-1.48, 1.66, 13.63], [-4.28, 1.66, 13.63], [-5.75, 1.66, 14.6], [-5.75, 3.03, 15.55], [-5.75, 0.28, 15.55], [-2.88, 3.59, 15.56], [-2.88, 6.34, 15.56], [-2.88, 4.97, 16.5], [-1.4, 4.97, 17.48], [-4.35, 4.97, 17.48], [-5.75, 3.31, 17.67], [-5.75, 0.0, 17.67], [-4.35, 1.66, 17.85], [-1.4, 1.66, 17.85], [-2.88, 1.66, 18.83], [-2.88, 3.03, 19.78], [-2.88, 0.28, 19.78], [-5.75, 3.59, 19.78], [-5.75, 6.34, 19.78], [-5.75, 4.97, 20.73], [-4.28, 4.97, 21.71], [-1.48, 4.97, 21.71], [-2.88, 3.31, 21.89], [-2.88, 0.0, 21.89], [-1.48, 1.66, 22.07], [-4.28, 1.66, 22.07], [-5.75, 1.67, 23.07], [-5.75, 3.02, 24.04], [-5.75, 0.29, 24.02], [-2.87, 3.62, 24.0], [-2.95, 6.37, 24.0], [-2.91, 5.0, 24.91], [-1.41, 5.04, 25.83], [-4.36, 4.95, 25.94], [-5.75, 3.34, 26.23], [-5.74, 6.6, 26.11], [-4.28, 1.73, 26.01], [-1.38, 1.64, 26.02], [-2.83, 1.73, 26.89], [-2.79, 3.38, 27.65], [-2.92, 0.06, 27.67], [-8.62, 3.61, 7.08], [-8.62, 6.29, 7.06], [-8.63, 4.96, 7.97], [-7.08, 4.97, 9.01], [-10.19, 4.97, 8.98], [-0.01, 3.35, 9.3], [-0.01, 6.58, 9.3], [-10.16, 1.65, 9.35], [-7.11, 1.66, 9.35], [-8.63, 1.66, 10.3], [-8.63, 2.99, 11.29], [-8.63, 0.32, 11.29], [-11.5, 3.58, 11.4], [-11.5, 6.35, 11.4], [-11.5, 4.97, 12.31], [-10.03, 4.97, 13.26], [-7.23, 4.97, 13.26], [-8.63, 3.31, 13.44], [-8.63, 0.0, 13.44], [-7.23, 1.66, 13.63], [-10.03, 1.66, 13.63], [0.0, 1.66, 14.6], [0.0, 3.03, 15.55], [0.0, 0.28, 15.55], [-8.63, 3.59, 15.56], [-8.63, 6.34, 15.56], [-8.63, 4.97, 16.5], [-7.15, 4.97, 17.48], [-10.1, 4.97, 17.48], [0.0, 3.31, 17.67], [0.0, 0.0, 17.67], [-10.1, 1.66, 17.85], [-7.15, 1.66, 17.85], [-8.63, 1.66, 18.83], [-8.63, 3.03, 19.78], [-8.63, 0.28, 19.78], [0.0, 3.59, 19.78], [0.0, 6.34, 19.78], [0.0, 4.97, 20.73], [-10.03, 4.97, 21.71], [-7.23, 4.97, 21.71], [-8.63, 3.31, 21.89], [-8.63, 0.0, 21.89], [-7.23, 1.66, 22.07], [-10.03, 1.66, 22.07], [-11.5, 1.65, 23.07], [-11.5, 3.07, 23.96], [-11.5, 0.34, 24.09], [-8.63, 3.63, 24.0], [-8.55, 6.37, 24.0], [-8.59, 5.0, 24.92], [-7.13, 4.95, 25.94], [-10.08, 5.04, 25.84], [-11.5, 3.42, 26.02], [-11.5, 6.55, 26.38], [-10.11, 1.64, 26.02], [-7.22, 1.73, 26.0], [-8.67, 1.72, 26.88], [-8.71, 3.37, 27.64], [-8.58, 0.06, 27.67], [-11.5, 1.63, 39.02], [-11.5, 6.04, 38.43], [-1.91, 0.52, 37.7], [-11.5, 6.05, 36.14], [-1.91, 0.52, 35.4], [-11.5, 1.63, 34.68], [-1.92, 0.52, 33.11], [-11.5, 1.63, 32.36], [-11.5, 6.04, 31.64], [-11.5, 1.72, 30.13], [-0.0, 6.05, 29.28], [-1.86, 0.48, 28.95], [-3.83, 1.63, 39.02], [-3.83, 6.04, 38.43], [-5.74, 0.52, 37.7], [-3.83, 6.05, 36.14], [-5.75, 0.52, 35.4], [-3.83, 1.63, 34.68], [-5.75, 0.53, 33.12], [-3.85, 1.64, 32.38], [-3.83, 6.04, 31.68], [-3.9, 1.66, 30.15], [-3.83, 6.04, 29.39], [-5.75, 0.53, 28.71], [-1.91, 4.94, 39.02], [-1.91, 2.73, 38.43], [-3.83, 3.83, 37.7], [-1.91, 2.74, 36.14], [-3.83, 3.83, 35.4], [-1.91, 4.94, 34.68], [-3.83, 3.84, 33.12], [-1.91, 4.93, 32.37], [-1.92, 2.72, 31.66], [-1.88, 4.91, 30.14], [-1.95, 2.7, 29.31], [-3.91, 3.91, 28.82], [-7.66, 1.63, 39.02], [-7.66, 6.04, 38.43], [-9.58, 0.52, 37.7], [-7.66, 6.05, 36.14], [-9.58, 0.52, 35.4], [-7.66, 1.63, 34.68], [-9.58, 0.52, 33.11], [-7.65, 1.64, 32.38], [-7.67, 6.04, 31.68], [-7.6, 1.66, 30.15], [-7.67, 6.05, 29.39], [-9.64, 0.48, 28.95], [-5.75, 4.94, 39.02], [-5.74, 2.73, 38.43], [-7.66, 3.83, 37.7], [-5.74, 2.74, 36.14], [-7.66, 3.83, 35.4], [-5.74, 4.94, 34.68], [-7.67, 3.84, 33.12], [-5.75, 4.94, 32.39], [-5.75, 2.75, 31.64], [-5.75, 5.03, 30.16], [-5.75, 2.81, 29.24], [-7.59, 3.91, 28.82], [-9.58, 4.94, 39.02], [-9.58, 2.73, 38.43], [-11.5, 3.83, 37.7], [-9.58, 2.74, 36.14], [-11.5, 3.83, 35.4], [-9.58, 4.94, 34.68], [-11.5, 3.83, 33.12], [-9.59, 4.93, 32.37], [-9.58, 2.72, 31.67], [-9.62, 4.91, 30.14], [-9.55, 2.69, 29.32], [-11.5, 3.82, 28.63]], "relaxed_positions_A": [[-2.87, 3.61, 7.08], [-2.87, 6.29, 7.06], [-2.88, 4.96, 7.97], [-1.33, 4.97, 9.01], [-4.44, 4.97, 8.98], [-5.76, 3.35, 9.3], [-5.76, 6.58, 9.3], [-4.41, 1.65, 9.35], [-1.35, 1.66, 9.35], [-2.88, 1.66, 10.3], [-2.88, 2.99, 11.29], [-2.88, 0.32, 11.29], [-5.75, 3.58, 11.4], [-5.75, 6.35, 11.4], [-5.75, 4.97, 12.31], [-4.28, 4.97, 13.26], [-1.48, 4.97, 13.26], [-2.88, 3.31, 13.44], [-2.88, 0.0, 13.44], [-1.48, 1.66, 13.63], [-4.28, 1.66, 13.63], [-5.75, 1.66, 14.6], [-5.75, 3.03, 15.55], [-5.75, 0.28, 15.55], [-2.88, 3.59, 15.56], [-2.88, 6.34, 15.56], [-2.88, 4.97, 16.5], [-1.4, 4.97, 17.48], [-4.35, 4.97, 17.48], [-5.75, 3.31, 17.67], [-5.75, 0.0, 17.67], [-4.35, 1.66, 17.85], [-1.4, 1.66, 17.85], [-2.88, 1.66, 18.83], [-2.88, 3.03, 19.78], [-2.88, 0.28, 19.78], [-5.75, 3.59, 19.78], [-5.75, 6.34, 19.78], [-5.75, 4.97, 20.73], [-4.28, 4.97, 21.71], [-1.48, 4.97, 21.71], [-2.88, 3.31, 21.89], [-2.88, 0.0, 21.89], [-1.48, 1.66, 22.07], [-4.28, 1.66, 22.07], [-5.75, 1.67, 23.07], [-5.75, 3.02, 24.03], [-5.75, 0.3, 24.02], [-2.88, 3.62, 23.99], [-2.94, 6.37, 23.99], [-2.9, 5.0, 24.91], [-1.41, 5.04, 25.83], [-4.36, 4.96, 25.93], [-5.75, 3.35, 26.21], [-5.75, 6.61, 26.12], [-4.29, 1.73, 26.04], [-1.4, 1.66, 26.02], [-2.83, 1.71, 26.9], [-2.82, 3.37, 27.65], [-2.87, 0.06, 27.66], [-8.62, 3.61, 7.08], [-8.62, 6.29, 7.06], [-8.63, 4.96, 7.97], [-7.08, 4.97, 9.01], [-10.19, 4.97, 8.98], [-0.01, 3.35, 9.3], [-0.01, 6.58, 9.3], [-10.16, 1.65, 9.35], [-7.11, 1.66, 9.35], [-8.63, 1.66, 10.3], [-8.63, 2.99, 11.29], [-8.63, 0.32, 11.29], [-11.5, 3.58, 11.4], [-11.5, 6.35, 11.4], [-11.5, 4.97, 12.31], [-10.03, 4.97, 13.26], [-7.23, 4.97, 13.26], [-8.63, 3.31, 13.44], [-8.63, 0.0, 13.44], [-7.23, 1.66, 13.63], [-10.03, 1.66, 13.63], [0.0, 1.66, 14.6], [0.0, 3.03, 15.55], [0.0, 0.28, 15.55], [-8.63, 3.59, 15.56], [-8.63, 6.34, 15.56], [-8.63, 4.97, 16.5], [-7.15, 4.97, 17.48], [-10.1, 4.97, 17.48], [0.0, 3.31, 17.67], [0.0, 0.0, 17.67], [-10.1, 1.66, 17.85], [-7.15, 1.66, 17.85], [-8.63, 1.66, 18.83], [-8.63, 3.03, 19.78], [-8.63, 0.28, 19.78], [0.0, 3.59, 19.78], [0.0, 6.34, 19.78], [0.0, 4.97, 20.73], [-10.03, 4.97, 21.71], [-7.23, 4.97, 21.71], [-8.63, 3.31, 21.89], [-8.63, 0.0, 21.89], [-7.23, 1.66, 22.07], [-10.03, 1.66, 22.07], [-11.5, 1.65, 23.07], [-11.5, 3.07, 23.96], [-11.5, 0.35, 24.09], [-8.62, 3.62, 23.99], [-8.56, 6.37, 23.99], [-8.6, 5.0, 24.91], [-7.14, 4.96, 25.93], [-10.09, 5.04, 25.83], [-11.5, 3.41, 26.03], [-11.5, 6.55, 26.37], [-10.1, 1.66, 26.02], [-7.21, 1.73, 26.04], [-8.67, 1.71, 26.9], [-8.68, 3.37, 27.65], [-8.63, 0.06, 27.66], [-11.5, 1.59, 39.06], [-11.5, 6.0, 38.47], [-1.92, 0.48, 37.75], [-11.5, 6.01, 36.18], [-1.92, 0.49, 35.44], [-11.5, 1.59, 34.72], [-1.92, 0.49, 33.14], [-11.5, 1.59, 32.4], [-11.5, 5.99, 31.68], [-11.5, 1.66, 30.13], [0.0, 5.99, 29.35], [-1.86, 0.42, 28.98], [-3.83, 1.59, 39.06], [-3.83, 6.0, 38.47], [-5.75, 0.48, 37.75], [-3.83, 6.01, 36.18], [-5.75, 0.49, 35.44], [-3.83, 1.59, 34.72], [-5.75, 0.5, 33.15], [-3.84, 1.6, 32.43], [-3.83, 6.0, 31.72], [-3.89, 1.61, 30.18], [-3.83, 5.99, 29.45], [-5.75, 0.48, 28.77], [-1.92, 4.9, 39.06], [-1.92, 2.69, 38.47], [-3.83, 3.79, 37.75], [-1.92, 2.7, 36.18], [-3.84, 3.8, 35.44], [-1.92, 4.9, 34.72], [-3.83, 3.8, 33.14], [-1.91, 4.89, 32.42], [-1.92, 2.68, 31.68], [-1.88, 4.84, 30.17], [-1.95, 2.63, 29.35], [-3.91, 3.85, 28.85], [-7.67, 1.59, 39.06], [-7.67, 6.0, 38.47], [-9.58, 0.48, 37.75], [-7.67, 6.01, 36.18], [-9.59, 0.49, 35.44], [-7.67, 1.59, 34.72], [-9.58, 0.49, 33.14], [-7.66, 1.6, 32.43], [-7.67, 6.0, 31.72], [-7.61, 1.61, 30.18], [-7.67, 5.99, 29.45], [-9.64, 0.42, 28.98], [-5.75, 4.9, 39.06], [-5.75, 2.69, 38.47], [-7.67, 3.79, 37.75], [-5.75, 2.7, 36.18], [-7.67, 3.8, 35.44], [-5.75, 4.9, 34.72], [-7.67, 3.8, 33.14], [-5.75, 4.91, 32.43], [-5.75, 2.7, 31.67], [-5.75, 4.98, 30.19], [-5.75, 2.75, 29.32], [-7.59, 3.85, 28.85], [-9.59, 4.9, 39.06], [-9.58, 2.69, 38.47], [-11.5, 3.79, 37.75], [-9.58, 2.7, 36.18], [-11.5, 3.8, 35.44], [-9.58, 4.9, 34.72], [-11.5, 3.79, 33.14], [-9.59, 4.89, 32.42], [-9.58, 2.68, 31.68], [-9.62, 4.84, 30.17], [-9.55, 2.63, 29.35], [-11.5, 3.77, 28.68]], "largest_force_eV_per_A": 0.06}, "notes_on_the_results": {"warnings": ["The slab of InVO₄ carries a field, by which its levels are put 0.18 eV higher at the interface than in its middle. The values are less sure for that.", "Alone, the slab of InVO₄ has states deep in its gap, as a face that isn't fully reconstructed does. Its bare levels, the dipole and the work may therefore be far from a real surface's, and so may the line-up where the crystals hardly bond.", "Alone, the slab of InVO₄ has rearranged, moving an atom of O by 1.2 Å. Its bare levels are that slab's, and the work is measured against it."]}, "run_times": ["structure search with the learned potential PET-MAD and D3 (192 atoms): 525 s on 16 vCPUs (AMD EPYC).", "r²SCAN+rVV10 potentials and edges of a bulk crystal in our DFT code (12 atoms): 9 s on 16 vCPUs (AMD EPYC).", "HSE06 band edges of a bulk crystal in our DFT code (12 atoms): 11 s on 16 vCPUs (Intel Xeon).", "r²SCAN+rVV10 relaxation of a slab in our DFT code, 3 runs (72 to 192 atoms): 54 to 3,288 s each on 16 vCPUs (AMD EPYC, Intel Xeon).", "r²SCAN+rVV10 single point of a slab in our DFT code (192 atoms): 546 s on 60 vCPUs (AMD EPYC).", "r²SCAN+rVV10 single point of a slab in our DFT code, 2 runs (72 to 120 atoms): 102 to 300 s each on 16 vCPUs (Intel Xeon)."]}